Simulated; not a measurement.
{"series": "Thermal ALD from MoCl5 and (CH3)2NNH2", "what_changes": "the film or its face", "about": "These values are gathered from the members' own records, and the series may have further members that aren't given here. A pair of members is compared in the methods that have both. The methods disagree on it if two put it in opposite orders, each by more than any stated margin, and it's otherwise too close to tell if one is within that margin. Signs are counted likewise. A percentage is null where the mean size is within the margin. Agreement between methods doesn't show that they're right.", "quantities": [{"quantity": "the width of the film's window of self-limited growth up to 400 °C, in K (25 for each temperature in it)", "methods_and_checks": ["Our own mean-field simulations of thermal ALD on one face of the film, every 25 °C from 50 to 650 °C, with rate constants from plane-wave DFT: rev-vdW-DF2's structures and vibrations, and each functional's single points. Doses are 10 Pa of the precursor for 2 s and 100 Pa of each co-reactant for 10 s. optB88-vdW is close kin to rev-vdW-DF2, and RPBE has no dispersion, which can give a molecule a false barrier to landing. The model has only the film's own surface and buries free carbon only where a quantity says so, so it can miss the decomposition that ends a real window. It assumes that by-products never return, so that an uphill cycle can run, that a dose of Si or B limits itself, and that just one layer of a compound film can react in a cycle, and mixes freely. It also assumes that H and a co-reactant's own species don't crowd the precursor's, though in DFT's layers they do. Many windows rest on that, so a note gives rev-vdW-DF2's value with shared crowding where it differs. Each cycle has its own list of steps, whose choice can change a carbon-bearing precursor's growth hundreds of times, and decide whether there is any. A full layer can jam, since a step's products need their whole size in it, which can give a false lack of growth. Growth can be very sensitive to those sizes: making one residue 7% smaller cut one cycle's a hundredfold, and giving fragments that differ only in H their own sizes, in place of one, moved some onsets by over 200 K, in several functionals alike. Growth counts as the film's where it's near its composition, the precursor doesn't go on depositing with its residues, and no one foreign solid stays favoured, with over one atom a nm² of its foreign elements on the face, through all the doses (in unlimited growth, the precursor's) of the last cycle, or of most of the last ones where they swing. One usually is after some dose, so a real film may be impure. Growth doesn't count as self-limited where a longer dose of the precursor, or of a co-reactant with Al or Zn, was found to raise the deposit steeply, to several layers. All four functionals put every checked deposition from a halide, a carbonyl or RuO4 too far uphill, by about half of its enthalpy's mean size, so a lack of growth, or etching, may be false even where they agree. This model missed our pass mark against published processes (70% of each outcome right, and temperatures within 50 K, better than guessing their median and 75% in order). So did an earlier version, whose cases guided its changes. It ran at its own doses, on flat faces, and is fitted to no case, but wasn't built blind to any. Growth counted, self-limited or not, at any temperature that the paper tried, unless one foreign solid stayed favoured. The figures are rev-vdW-DF2's. Its new cases are too few for a pass. Of 6 processes that grew the metal, it grew it in 3, but all of those are just old cases with one more dose. In 6 that grew an oxide or a nitride, it grew no metal, but nothing else either. For 7 precursors, its temperatures of decomposition were a mean 219 K from the published ones (42% of the absolute temperature; +162 K with its sign), or 120 K (23%; +40 K) if their carbon can become graphite, against 85 K for guessing their median. Many of the published ones are only upper bounds, and one is disputed. On the old cases, which are no test of the changes, it grew the metal in 19 of the 24 that did (RPBE in 4, and rev-vdW-DF2 in 2 if every adsorbate crowds every other), and wrongly in 3 of the 11 that didn't. It was off by 78 K (16%; +58 K) in 18 lowest reported temperatures of growth, against 47 K for guessing, and by 267 K (50%; +255 K) in 8 of decomposition, or 126 K (24%; +37 K) with graphite, against 86 K. Temperatures outside 50 to 650 °C count as those ends, and without graphite 9 of the 15 precursors didn't decompose below 650 °C. Most of the processes that grew the metal burn the ligands of Ru, Rh or Ir, and none confirms the model's growth from a chloride, or of a silicide or an aluminide. The model also missed our pass mark on published processes for Co, Cu, Ni, Pt, W and four nitrides, with no silicide or aluminide among them. They were listed beforehand, but the model was then changed after runs on closely related cycles, and a few weren't calculated. In rev-vdW-DF2 it grew the metal in 13 of 15 that did (7 if every adsorbate crowds every other, and 4 in RPBE), though two of those were only a Cu precursor's own decomposition. The count stayed at 13 until more of nitrogen's steps were added, which made it 14, but that came after these results had been seen, so the gain is no test. It grew the metal in just 2 of 12 more that had been set aside as poorer tests. It grew a conducting nitride in 2 of 10 that did, and only from 450 °C. Of 28 that gave an oxide, another nitride or nothing, it wrongly grew the conductor in 11 (4 with that crowding), and nothing in 14. With O₂ or O₃ as the only co-reactant, all 12 processes of Co, Cu, Ni and W really gave oxides, but it gave the metal in 7. It was off by a mean 122 K (23% of the absolute temperature; +89 K with its sign) in 11 lowest reported temperatures of growth, most of all on the nitrides, against 79 K for guessing their median. In 11 temperatures of decomposition, many only bounds and none on Cu or Ni, it was off by 264 K (51%; +264 K), or 135 K (26%; +84 K) with graphite, against 66 K. Those figures count as 650 °C the 2 that didn't grow below that, and the 7 that didn't decompose (1 with graphite)."], "members": [{"member": "Mo(110)", "note": "MoCl4 leaves as fast as its vapour pressure in the model allows at 50 °C in optB88-vdW. That rate is an upper bound, and the pressure can be several powers of ten off, so any etching, onset or end of growth there is unsure. Up to 400 °C the film is etched as MoCl4 in only some functionals (400 °C in RPBE), so that may be their error.", "rev-vdW-DF2": 0.0, "r²SCAN+rVV10": 0.0, "optB88-vdW": 0.0, "RPBE": 0.0}, {"member": "β-Mo₂N(001)", "note": "On a nitride the model has only some of the states through which a real cycle may run, and the metal has to lose its halogens and organic ligands before it joins the film. That can decide the outcome, so a lack of growth may be false.", "rev-vdW-DF2": 0.0, "r²SCAN+rVV10": 0.0, "optB88-vdW": 0.0, "RPBE": 0.0}], "agreement": {"margin": 25.0, "all methods but RPBE": {"on_each_member's_sign": {"agree": 0, "disagree": 0, "too_close_to_tell": 2}, "on_each_pair's_order": {"agree": 0, "disagree": 0, "too_close_to_tell": 1}}, "all methods": {"on_each_member's_sign": {"agree": 0, "disagree": 0, "too_close_to_tell": 2}, "on_each_pair's_order": {"agree": 0, "disagree": 0, "too_close_to_tell": 1}}, "r²SCAN+rVV10 against rev-vdW-DF2": {"on_each_member's_sign": {"agree": 0, "disagree": 0, "too_close_to_tell": 2}, "on_each_pair's_order": {"agree": 0, "disagree": 0, "too_close_to_tell": 1}, "mean_difference": 0.0, "mean_absolute_difference_as_percent_of_the_mean_size": null, "mean_absolute_difference_in_changes_between_members_as_percent_of_their_mean_size": null}, "optB88-vdW against rev-vdW-DF2": {"on_each_member's_sign": {"agree": 0, "disagree": 0, "too_close_to_tell": 2}, "on_each_pair's_order": {"agree": 0, "disagree": 0, "too_close_to_tell": 1}, "mean_difference": 0.0, "mean_absolute_difference_as_percent_of_the_mean_size": null, "mean_absolute_difference_in_changes_between_members_as_percent_of_their_mean_size": null}, "RPBE against rev-vdW-DF2": {"on_each_member's_sign": {"agree": 0, "disagree": 0, "too_close_to_tell": 2}, "on_each_pair's_order": {"agree": 0, "disagree": 0, "too_close_to_tell": 1}, "mean_difference": 0.0, "mean_absolute_difference_as_percent_of_the_mean_size": null, "mean_absolute_difference_in_changes_between_members_as_percent_of_their_mean_size": null}}}]}